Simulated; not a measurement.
{"formula": "Cu2CrS4", "space_group": "I-42m", "property": "infrared spectrum", "method": {"name": "r²SCAN+rVV10, from the harmonic vibrations at Γ and the Born charges, with the response to a field in r²SCAN", "program": "dft", "known_error": "In our tests of r²SCAN on 200 measured infrared and Raman lines of 41 crystals, half of the frequencies were within 1.6% and nine in ten within 7%, soft ones worst, but no intensity was compared with a measurement."}, "notes": ["By symmetry, the optical modes are 2A1 + B1, seen in Raman spectra alone; 3B2 + 5E, seen in both Raman and infrared spectra; and 2A2, seen in neither.", "Only a few kinds of bond are examined in naming a mode's motion, so it may also stretch others.", "The lines are at their harmonic, transverse frequencies. Stability away from Γ wasn't calculated. Intensities are areas, averaged over directions and for a mole of the formula as it's written. A relative one has the largest as 100, and is null where symmetry forbids the line. Brackets give the direction of the field that is absorbed. Only the main shares of the kinetic energy are given.", "The remaining notes are on the crystal's structure and ground state.", "r²SCAN+rVV10 puts Cu's and Ag's filled d levels too high, so such a compound's gap is typically 0.6 to 1.1 eV too narrow, and can close."], "structure": {"cell": {"a": 5.217, "c": 9.947}, "sites": [["Cu", "4c", 0, 0.5, 0], ["Cr", "2a", 0, 0, 0], ["S", "8i", 0.2299, 0.2299, 0.1286]], "relaxed_in": "r²SCAN+rVV10", "starting_structure": "a guess, made by putting other elements into another crystal's structure, and relaxing or resizing it with learned potentials"}, "values": {"infrared_active_lines": 8, "strongest_line_cm-1": 477, "its_intensity_km_per_mol": 543, "total_intensity_km_per_mol": 774, "highest_polar_longitudinal_frequency_cm-1": 487, "lines": [{"frequency_cm-1": 99, "symmetry": "A2", "relative_intensity": null, "raman_active": false, "kinetic_energy": "Cu 80%, S 20%"}, {"frequency_cm-1": 103, "symmetry": "E (⊥ c)", "relative_intensity": 0, "raman_active": true, "kinetic_energy": "Cu 56%, S 40%"}, {"frequency_cm-1": 162, "symmetry": "B2 (∥ c)", "relative_intensity": 0, "raman_active": true, "kinetic_energy": "S 41%, Cr 37%, Cu 22%"}, {"frequency_cm-1": 213, "symmetry": "E (⊥ c)", "relative_intensity": 0, "raman_active": true, "kinetic_energy": "Cu 61%, S 38%"}, {"frequency_cm-1": 243, "symmetry": "B2 (∥ c)", "relative_intensity": 0, "raman_active": true, "kinetic_energy": "S 64%, Cu 35%", "motion": "stretches Cu–S"}, {"frequency_cm-1": 246, "symmetry": "A1", "relative_intensity": null, "raman_active": true, "kinetic_energy": "S 100%"}, {"frequency_cm-1": 248, "symmetry": "E (⊥ c)", "relative_intensity": 7, "raman_active": true, "kinetic_energy": "S 54%, Cu 27%, Cr 18%", "motion": "stretches Cu–S"}, {"frequency_cm-1": 298, "symmetry": "A2", "relative_intensity": null, "raman_active": false, "kinetic_energy": "S 80%, Cu 20%", "motion": "stretches Cu–S"}, {"frequency_cm-1": 319, "symmetry": "E (⊥ c)", "relative_intensity": 11, "raman_active": true, "kinetic_energy": "S 82%", "motion": "stretches Cu–S"}, {"frequency_cm-1": 331, "symmetry": "B1", "relative_intensity": null, "raman_active": true, "kinetic_energy": "S 100%", "motion": "stretches Cu–S"}, {"frequency_cm-1": 427, "symmetry": "A1", "relative_intensity": null, "raman_active": true, "kinetic_energy": "S 100%", "motion": "stretches Cr–S"}, {"frequency_cm-1": 477, "symmetry": "E (⊥ c)", "relative_intensity": 100, "raman_active": true, "kinetic_energy": "Cr 53%, S 44%", "motion": "stretches Cr–S"}, {"frequency_cm-1": 478, "symmetry": "B2 (∥ c)", "relative_intensity": 23, "raman_active": true, "kinetic_energy": "S 54%, Cr 44%", "motion": "stretches Cr–S"}]}, "ground_state": {"method": "r²SCAN+rVV10", "program": "dft", "energy_above_hull_meV_per_atom": 146, "magnetic_order": "none"}, "notes_on_the_results": {"notes": ["The Born charges, as means over directions and each element's atoms, are 0.03 for Cu, 1.86 for Cr and −0.48 for S. A line's dipole needn't follow from the mean Born charges, since their principal values run from −0.50 to 0.33 for Cu and from −2.02 to 0.34 for S."]}, "run_times": {"this_property": ["r²SCAN+rVV10 finite-difference Γ-point phonons with their ground state (7 atoms, 288 k-points): 43 s on 16 vCPUs (Intel Xeon).", "r²SCAN DFPT permittivity and Born charges with their ground state (7 atoms, 288 k-points, further k-points of its own for the field's response): 15 s on 16 vCPUs (AMD EPYC).", "Together these used 15 vCPU-minutes."]}}